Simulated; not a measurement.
{"formula": "Ca2GeP2", "space_group": "P2_1/c", "property": "relaxed structure and formation energy", "method": {"name": "r²SCAN", "program": "dft", "known_error": "On compounds other than oxides and halides in our tests, it missed measured formation enthalpies by 0.06 eV per atom and volumes by 1.6% on average. Its competing phases and elements may have used any of our builds. Put on one zero, their energies agreed within 0.13 meV per atom in nine of ten, but about one magnetic run in fifty ended in another state."}, "notes": ["A learned potential took the relaxation's first steps, and DFT finished it. No distortion of lower symmetry was looked for, except any that an order of spins or orbitals brings, so the crystal may be unstable against one.", "The hull is built from a list of measured and predicted phases of these elements, in the same method. Most of those were relaxed by a learned potential and then loosely by DFT, which in a few left the potential's cell as it was.", "A label such as Ca1 counts that element's sites, in the structure's order.", "The formation energy is relative to fcc Ca, diamond Ge and black P (measured enthalpies usually start from red P or else from white P, which lies higher).", "Our list of phases has no other structure of this formula, so none was compared."], "values": {"formation_energy_eV_per_atom": -0.971, "energy_above_hull_meV_per_atom": 60, "cohesive_energy_eV_per_atom": 3.93, "band_gap_eV": 0.7, "gap_is_direct": false, "least_direct_gap_eV": 0.91, "density_g_per_cm3": 3.14, "volume_Å3_per_atom": 22.73, "magnetic_order": "none", "dimensions_of_bonding": 3, "is_polar": false, "nearest_neighbours_Å": {"Ge–P": 2.28, "Ca–P": 2.85}, "neighbours": {"Ca1": "6 P at 2.89 to 3.08 Å [CaP₆ octahedron, angles 83 to 98°]", "Ca2": "6 P at 2.85 to 3.50 Å, 4 Ge (2 at 3.02 to 3.05 and 2 at 3.45 to 3.53 Å) and 1 Ca at 3.25 Å [CaP₆ trigonal prism]", "Ge": "2 P at 2.28 Å and 1 Ge at 2.43 Å [1 more P at 3.36 Å]", "P1": "1 Ge at 2.28 Å and 6 Ca (5 at 2.85 to 3.09 and 1 at 3.50 Å)", "P2": "1 Ge at 2.28 Å and 6 Ca at 2.92 to 3.29 Å"}, "lowest_mixture_of_other_formulas": [{"formula": "Ca4GeP4", "space_group": "P-43n", "share_of_atoms": 0.9, "formation_energy_eV_per_atom": -1.145, "structure_is_by_analogy": true}, {"formula": "Ge", "share_of_atoms": 0.1}], "energy_above_that_mixture_meV_per_atom": 60}, "structure": {"cell": {"a": 7.909, "b": 8.631, "c": 6.909, "beta": 105.41}, "sites": [["Ca", "4e", 0.0033, 0.1327, 0.2544], ["Ca", "4e", 0.4636, 0.6641, 0.0975], ["Ge", "4e", 0.3517, 0.0461, 0.9842], ["P", "4e", 0.2237, 0.6113, 0.6703], ["P", "4e", 0.2432, 0.1148, 0.6565]], "relaxed_in": "r²SCAN", "before_relaxation": {"source": "a guess, made by putting other elements into another crystal's structure, and relaxing or resizing it with learned potentials", "space_group": "P2_1/c", "cell": {"a": 7.924, "b": 8.67, "c": 6.881, "beta": 104.94}, "sites": [["Ca", "4e", 0.0021, 0.1319, 0.2543], ["Ca", "4e", 0.461, 0.665, 0.0912], ["Ge", "4e", 0.3532, 0.0455, 0.9864], ["P", "4e", 0.222, 0.6132, 0.6688], ["P", "4e", 0.2458, 0.115, 0.6564]]}}, "notes_on_the_results": {"notes": ["Through its 6 P, Ca1 shares a face with 1 Ca, edges with 9 Ca, and corners with 9 Ca (Ca–P–Ca 126 to 176°). Through its 6 P, Ca2 shares faces with 2 Ca, edges with 7 Ca, and corners with 9 Ca (Ca–P–Ca 126 to 176°). That count leaves out Ge.", "The relaxed crystal is itself among the listed phases, one built by analogy with a form of Ba₂GeP₂.", "No moments survive from a start with parallel spins.", "The band gap is indirect, from the zone-boundary point k = (0, 0.5, 0) to a point near k = (0.19, 0, 0.4). The least direct gap lies at a point near k = (0.32, 0, −0.22). Here k is in the reciprocal axes of the conventional cell.", "At its size, the gap in r²SCAN is typically 20 to 40% too narrow, by our tests, and can be under half the real one."]}, "run_times": {"relaxation_and_ground_state": ["The learned potential PET-MAD, first guess at the structure, which DFT may not use (20 atoms): 24 s on 4 vCPUs (AMD EPYC).", "r²SCAN single point (20 atoms, 24 k-points, spin-polarised): 28 s on 4 vCPUs (AMD EPYC).", "r²SCAN single point (20 atoms, 90 k-points): 12 s on 16 vCPUs (AMD EPYC).", "r²SCAN relaxation (20 atoms, 40 k-points, 6 steps): 14 s on 16 vCPUs (AMD EPYC).", "r²SCAN single point with band energies, 3 runs (20 atoms, 60 k-points): from 13 s (bands at 35 k-points) to 25 s (bands at 104 k-points) on 16 vCPUs (AMD EPYC), summing to 51 s.", "Together these used 24 vCPU-minutes."]}}